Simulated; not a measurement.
{"material": "Pnna GeAsSe(001) on Fm-3m SrTe(100)", "family": "junctions of semiconductors and insulators", "design": {"substrate": "SrTe", "film": "GeAsSe", "fit": 1}, "method": "One abrupt interface between two stoichiometric slabs in vacuum, at 0 K, with the film strained to the substrate. Indices are on the axes of each space group's standard setting. Each crystal was relaxed beforehand in r²SCAN+rVV10 in VASP. The learned potential PET-MAD ranked its faces and endings, and with D3 chose the arrangement, and but for magnetic metals and some other magnets set the film's thinning and inner displacements and each slab's far face, which DFT holds as they are. r²SCAN+rVV10 in our DFT code (PAW, 480 eV, dipole correction) relaxed up to 6 Å on each side of the interface, and the same atoms of each slab alone, for up to three pairs of endings. The values are those of the pair with the highest work of separation less the cost of its two cuts, which is the potential's less what the bare slabs gain in DFT. Band edges are those of the unstrained bulk crystals in HSE06, plus any spin–orbit shift from r²SCAN in VASP, lined up by the atoms' potentials in each slab's middle, and followed to the interface along any field there.", "check_against_measurements": {"summary": "The valence offsets were compared with published measurements on 103 pairs, whatever face was measured, and the conduction offsets on 40, many of them derived from measured gaps. They were 0.91 and 0.93 eV off (root mean square). Half of the valence offsets were within 0.38 eV, but 19 missed by over 1 eV, and the worst by 3.9 eV. Sorted afterwards, those with a face that is said to be made neutral by a partly filled plane, or with a warning of a field, did no better than predicting no change, and those with a gap of over 6 eV were about 1.2 eV off. The work and the dipole are unchecked. About a fifth of the library was added after this comparison: most of its magnets, ordered alloys and semimetals, every crystal of over 24 atoms, and those with Pr, Nd or a noble gas.", "properties": {"valence offset": {"bar": "missed, with a mean error in a change of 0.92 eV, against a bar of 0.35 and 1.76 for predicting no change", "least_change_taken_as_resolved": "0.95 eV"}, "conduction offset": {"bar": "missed, with a mean error in a change of 0.70 eV, against a bar of 0.35 and 1.42 for predicting no change", "least_change_taken_as_resolved": "0.95 eV"}}}, "known_limit": "Our DFT code often warns that a k-mesh, which is shifted off Γ, lacks the crystal's symmetry. For 107 bulk crystals with that warning, the HSE06 gaps were within 0.1 eV of VASP's. Its effect on the slabs is untested.", "warnings": ["Nothing tests how far the two crystals would react in time, or whether this interface could be grown. Other faces, endings or oxygen contents can give very different values."], "substrate": {"formula": "SrTe", "space_group": "Fm-3m", "lattice_lengths_A": [6.679, 6.679, 6.679], "face": "(100)", "cells_in_the_ending": 1, "outer_planes_before_relaxing": "SrTe, SrTe at 3.3 Å", "on_the_relaxed_bare_face": "each element's outermost atom lies at a depth of 0.0 Å for Te and 0.1 Å for Sr", "hse06_gap_eV": 2.2, "r2scan_rvv10_gap_without_spin_orbit_coupling_eV": 2.1, "spin_orbit_coupling_included": true, "bare_ionisation_energy_eV": 4.62, "bare_electron_affinity_eV": 2.42}, "film": {"formula": "GeAsSe", "space_group": "Pnna", "lattice_lengths_A": [5.091, 10.189, 11.843], "face": "(001)", "cells_in_the_ending": 1, "outer_planes_before_relaxing": "As₂Se₂, Ge₃ at 1.6 Å, Ge at 1.8 Å", "on_the_relaxed_bare_face": "each element's outermost atom lies at a depth of 0.0 Å for Se, 0.3 Å for As and 1.5 Å for Ge", "note": "The lattice lengths are the unstrained crystal's, and the bare levels the strained film's.", "hse06_gap_eV": 2.28, "r2scan_rvv10_gap_without_spin_orbit_coupling_eV": 1.83, "spin_orbit_coupling_included": true, "bare_ionisation_energy_eV": 6.13, "bare_electron_affinity_eV": 3.85}, "fit": "2 cells of GeAsSe(001) on 5 of SrTe(100), with [010] along [01-3], in 111.5 Å² and 156 atoms; the film is strained by +3.7% and +3.6% in the plane and −4.0% along its normal", "values": {"valence_offset_eV": -1.2, "conduction_offset_eV": -1.12, "work_of_separation_J_per_m2": 0.28, "shortest_distance_across_A": 3.4, "interface_dipole_eV": 0.31, "alignment": "staggered (type II), with the lower conduction edge in GeAsSe and the higher valence edge in SrTe"}, "standard_errors": {}, "definitions": {"valence_offset_eV": "The film's valence edge less the substrate's.", "conduction_offset_eV": "The film's conduction edge less the substrate's.", "work_of_separation_J_per_m2": "The energy to part the interface into two relaxed slabs, with the film still strained.", "shortest_distance_across_A": "The shortest distance between an atom of the substrate and one of the film.", "interface_dipole_eV": "How far joining raises the film's levels against the substrate's, from where a common vacuum level puts them."}, "search": ["the learned potential PET-MAD, with D3's dispersion, relaxed 32 placings, and has a work of separation of 0.34 J/m² for this one", "SrTe ends, before relaxing and in one cell of its face, in SrTe, SrTe at 3.3 Å", "GeAsSe ends, before relaxing and in one cell of its face, in As₂Se₂, Ge₃ at 1.6 Å, Ge at 1.8 Å"], "other_endings": [], "bonding": "shortest distance across 3.40 Å (Se–Sr, the film's atom first); contacts within 1.17 times their covalent radii and 0.7 Å of both atoms' shortest: Se–Sr 1.8 per nm² at 3.40–3.49 Å, As–Sr 0.9 per nm² at 3.48 Å", "structure": {"cell_A": [[4.723, 9.446, 0.0], [-9.446, 4.723, 0.0], [0.0, 0.0, 53.76]], "symbols": "Sr Te Sr Te Sr Te Sr Te Sr Te Sr Te Sr Te Sr Te Sr Te Sr Te Sr Te Sr Te Sr Te Sr Te Sr Te Sr Te Sr Te Sr Te Sr Te Sr Te Sr Te Sr Te Sr Te Sr Te Sr Te Sr Te Sr Te Sr Te Sr Te Sr Te Se Se As As Ge Ge Ge Ge As As Se Se Se Se As As Ge Ge Ge Ge As As Se Se Se Se As As Ge Ge Ge Ge As As Se Se Se Se As As Ge Ge Ge Ge As As Se Se Se Se As As Ge Ge Ge Ge As As Se Se Se Se As As Ge Ge Ge Ge As As Se Se Se Se As As Ge Ge Ge Ge As As Se Se Se Se As As Ge Ge Ge Ge As As Se Se", "substrate_atoms": 60, "positions_from_the_learned_potential_A": [[-2.36, 7.09, 6.86], [-4.72, 4.73, 6.73], [-4.72, 4.73, 10.07], [-2.36, 7.09, 10.12], [-2.36, 7.08, 13.42], [-4.72, 4.72, 13.42], [-4.72, 4.72, 16.76], [-2.36, 7.08, 16.76], [-2.37, 7.09, 20.1], [-4.73, 4.72, 20.08], [-4.74, 4.75, 23.46], [-2.36, 7.11, 23.34], [-2.36, 11.81, 6.86], [-4.72, 9.45, 6.73], [-4.72, 9.45, 10.07], [-2.36, 11.81, 10.12], [-2.36, 11.81, 13.42], [-4.72, 9.45, 13.42], [-4.72, 9.45, 16.76], [-2.36, 11.81, 16.76], [-2.36, 11.8, 20.14], [-4.73, 9.45, 20.07], [-4.75, 9.43, 23.45], [-2.37, 11.84, 23.42], [-7.08, 7.09, 6.86], [-9.44, 4.73, 6.73], [-9.44, 4.73, 10.07], [-7.08, 7.09, 10.12], [-7.08, 7.08, 13.42], [-9.45, 4.72, 13.42], [0.0, 0.0, 16.76], [-7.08, 7.08, 16.76], [-7.09, 7.08, 20.12], [4.71, 9.44, 20.05], [4.68, 9.41, 23.38], [-7.11, 7.05, 23.38], [2.37, 7.09, 6.86], [0.0, 4.73, 6.73], [0.01, 4.73, 10.07], [2.36, 7.09, 10.12], [2.36, 7.08, 13.42], [0.0, 4.72, 13.42], [0.0, 4.72, 16.76], [2.36, 7.08, 16.76], [2.35, 7.07, 20.11], [-0.01, 4.71, 20.07], [-0.02, 4.71, 23.44], [2.37, 7.04, 23.35], [-2.36, 2.36, 6.86], [0.0, 9.45, 6.73], [0.01, 9.45, 10.07], [-2.36, 2.37, 10.12], [-2.36, 2.36, 13.42], [0.0, 9.45, 13.42], [0.0, 9.45, 16.76], [-2.36, 2.36, 16.76], [-2.38, 2.35, 20.12], [-0.01, 9.45, 20.09], [-0.02, 9.43, 23.5], [-2.39, 2.34, 23.39], [-5.97, 11.27, 47.03], [-5.76, 7.52, 47.03], [-4.7, 3.88, 46.73], [-2.3, 12.54, 46.73], [-5.86, 9.39, 45.57], [-4.94, 5.97, 45.38], [-2.06, 10.45, 45.39], [-8.22, 4.67, 45.17], [-3.13, 7.03, 44.02], [-3.88, 9.39, 44.03], [-5.05, 13.02, 43.74], [-6.67, 5.76, 43.73], [-4.31, 4.53, 41.27], [-2.7, 11.88, 41.27], [-6.24, 10.57, 41.04], [-5.48, 8.2, 41.04], [-5.87, 3.49, 39.81], [-4.45, 11.64, 39.65], [-7.28, 7.14, 39.66], [-3.5, 8.2, 39.49], [-4.68, 13.71, 38.26], [-7.06, 5.08, 38.26], [-3.42, 6.32, 38.04], [-3.57, 10.09, 38.04], [-5.94, 11.27, 35.58], [-5.8, 7.51, 35.58], [-4.7, 3.9, 35.34], [-2.32, 12.52, 35.36], [-5.86, 9.39, 34.12], [-4.92, 5.96, 33.96], [-2.09, 10.46, 33.96], [-8.23, 4.67, 33.8], [-3.12, 7.03, 32.58], [-3.88, 9.39, 32.57], [-5.06, 13.06, 32.34], [-6.67, 5.71, 32.34], [-4.4, 4.47, 30.01], [-2.77, 11.82, 29.74], [-6.23, 10.62, 29.49], [-5.54, 8.24, 29.54], [-5.86, 3.49, 28.41], [-4.43, 11.58, 28.04], [-7.28, 7.16, 28.1], [-3.52, 8.14, 28.08], [-4.62, 13.74, 26.79], [-6.98, 5.05, 26.78], [-3.37, 6.17, 26.74], [-3.47, 9.94, 26.5], [-1.24, 8.9, 47.03], [-1.04, 5.15, 47.03], [0.03, 1.52, 46.73], [2.42, 10.18, 46.73], [-1.14, 7.03, 45.57], [-0.21, 3.61, 45.38], [2.66, 8.09, 45.39], [-3.5, 2.31, 45.17], [1.6, 4.67, 44.02], [0.85, 7.03, 44.03], [-0.33, 10.66, 43.74], [-1.95, 3.39, 43.73], [0.41, 2.17, 41.27], [2.02, 9.52, 41.27], [-1.51, 8.21, 41.04], [-0.76, 5.84, 41.04], [-1.14, 1.13, 39.81], [0.27, 9.28, 39.65], [-2.56, 4.77, 39.66], [1.22, 5.84, 39.49], [0.05, 11.34, 38.26], [-2.33, 2.71, 38.26], [1.3, 3.96, 38.04], [1.15, 7.73, 38.04], [-1.21, 8.91, 35.58], [-1.07, 5.15, 35.58], [0.02, 1.53, 35.34], [2.4, 10.16, 35.36], [-1.14, 7.03, 34.12], [-0.2, 3.6, 33.96], [2.63, 8.1, 33.96], [-3.5, 2.31, 33.8], [1.6, 4.67, 32.58], [0.84, 7.03, 32.57], [-0.34, 10.7, 32.34], [-1.95, 3.35, 32.34], [0.49, 2.15, 29.78], [2.09, 9.45, 29.9], [-1.56, 8.23, 29.66], [-0.75, 5.88, 29.7], [-1.13, 1.08, 28.41], [0.27, 9.31, 28.34], [-2.59, 4.7, 28.47], [1.16, 5.9, 28.05], [0.12, 11.36, 26.91], [-2.28, 2.75, 26.96], [1.37, 4.11, 26.5], [1.07, 7.84, 26.62]], "relaxed_positions_A": [[-2.36, 7.09, 6.86], [-4.72, 4.73, 6.73], [-4.72, 4.73, 10.07], [-2.36, 7.09, 10.12], [-2.36, 7.08, 13.42], [-4.72, 4.72, 13.42], [-4.72, 4.72, 16.76], [-2.36, 7.08, 16.76], [-2.37, 7.09, 20.08], [-4.74, 4.72, 20.1], [-4.74, 4.75, 23.39], [-2.36, 7.11, 23.37], [-2.36, 11.81, 6.86], [-4.72, 9.45, 6.73], [-4.72, 9.45, 10.07], [-2.36, 11.81, 10.12], [-2.36, 11.81, 13.42], [-4.72, 9.45, 13.42], [-4.72, 9.45, 16.76], [-2.36, 11.81, 16.76], [-2.37, 11.8, 20.12], [-4.74, 9.45, 20.1], [-4.75, 9.44, 23.42], [-2.37, 11.84, 23.49], [-7.08, 7.09, 6.86], [-9.44, 4.73, 6.73], [-9.44, 4.73, 10.07], [-7.08, 7.09, 10.12], [-7.08, 7.08, 13.42], [-9.45, 4.72, 13.42], [0.0, 0.0, 16.76], [-7.08, 7.08, 16.76], [-7.1, 7.08, 20.1], [4.71, 9.44, 20.07], [4.69, 9.41, 23.35], [-7.11, 7.05, 23.44], [2.37, 7.09, 6.86], [0.0, 4.73, 6.73], [0.01, 4.73, 10.07], [2.36, 7.09, 10.12], [2.36, 7.08, 13.42], [0.0, 4.72, 13.42], [0.0, 4.72, 16.76], [2.36, 7.08, 16.76], [2.35, 7.08, 20.09], [-0.02, 4.71, 20.09], [-0.02, 4.71, 23.38], [2.36, 7.04, 23.4], [-2.36, 2.36, 6.86], [0.0, 9.45, 6.73], [0.01, 9.45, 10.07], [-2.36, 2.37, 10.12], [-2.36, 2.36, 13.42], [0.0, 9.45, 13.42], [0.0, 9.45, 16.76], [-2.36, 2.36, 16.76], [-2.38, 2.35, 20.09], [-0.01, 9.45, 20.1], [-0.02, 9.43, 23.42], [-2.39, 2.34, 23.42], [-5.96, 11.27, 47.04], [-5.75, 7.52, 47.04], [-4.69, 3.89, 46.75], [-2.29, 12.55, 46.75], [-5.86, 9.4, 45.59], [-4.93, 5.98, 45.4], [-2.06, 10.45, 45.4], [-8.22, 4.67, 45.19], [-3.12, 7.04, 44.04], [-3.87, 9.4, 44.04], [-5.05, 13.03, 43.76], [-6.67, 5.76, 43.75], [-4.3, 4.54, 41.29], [-2.69, 11.89, 41.29], [-6.23, 10.57, 41.06], [-5.48, 8.21, 41.05], [-5.86, 3.49, 39.83], [-4.44, 11.65, 39.67], [-7.27, 7.14, 39.67], [-3.49, 8.21, 39.51], [-4.67, 13.71, 38.28], [-7.05, 5.08, 38.28], [-3.42, 6.33, 38.05], [-3.56, 10.09, 38.06], [-5.93, 11.27, 35.59], [-5.79, 7.51, 35.6], [-4.7, 3.9, 35.36], [-2.31, 12.53, 35.37], [-5.86, 9.39, 34.14], [-4.91, 5.97, 33.98], [-2.09, 10.46, 33.98], [-8.22, 4.67, 33.82], [-3.12, 7.03, 32.59], [-3.88, 9.4, 32.59], [-5.05, 13.07, 32.36], [-6.66, 5.72, 32.36], [-4.4, 4.53, 30.02], [-2.75, 11.81, 29.77], [-6.22, 10.6, 29.51], [-5.53, 8.23, 29.55], [-5.86, 3.5, 28.45], [-4.42, 11.58, 28.07], [-7.27, 7.16, 28.12], [-3.49, 8.16, 28.08], [-4.62, 13.73, 26.81], [-6.99, 5.05, 26.79], [-3.33, 6.2, 26.73], [-3.45, 9.99, 26.51], [-1.24, 8.91, 47.04], [-1.03, 5.16, 47.04], [0.03, 1.53, 46.75], [2.43, 10.19, 46.75], [-1.13, 7.04, 45.59], [-0.21, 3.62, 45.4], [2.67, 8.09, 45.4], [-3.49, 2.31, 45.19], [1.6, 4.68, 44.04], [0.85, 7.04, 44.04], [-0.32, 10.67, 43.76], [-1.95, 3.4, 43.75], [0.42, 2.17, 41.29], [2.03, 9.53, 41.29], [-1.51, 8.21, 41.06], [-0.75, 5.85, 41.05], [-1.14, 1.13, 39.83], [0.28, 9.28, 39.67], [-2.55, 4.78, 39.67], [1.23, 5.85, 39.51], [0.05, 11.35, 38.28], [-2.33, 2.72, 38.28], [1.3, 3.97, 38.05], [1.16, 7.73, 38.06], [-1.21, 8.91, 35.59], [-1.07, 5.15, 35.6], [0.03, 1.54, 35.36], [2.41, 10.17, 35.37], [-1.13, 7.03, 34.14], [-0.19, 3.61, 33.98], [2.64, 8.1, 33.98], [-3.5, 2.31, 33.82], [1.6, 4.67, 32.59], [0.85, 7.04, 32.59], [-0.33, 10.71, 32.36], [-1.94, 3.36, 32.36], [0.48, 2.2, 29.79], [2.11, 9.44, 29.94], [-1.55, 8.22, 29.68], [-0.74, 5.88, 29.71], [-1.11, 1.08, 28.44], [0.3, 9.29, 28.36], [-2.58, 4.72, 28.47], [1.18, 5.88, 28.05], [0.11, 11.35, 26.95], [-2.29, 2.73, 26.98], [1.4, 4.08, 26.5], [1.1, 7.82, 26.65]], "largest_force_eV_per_A": 0.013}, "run_times": ["structure search with the learned potential PET-MAD and D3 (156 atoms): 301 s on 16 vCPUs (AMD EPYC).", "r²SCAN+rVV10 potentials and edges of a bulk crystal in our DFT code, 2 runs (2 to 24 atoms): 7 to 32 s each on 16 vCPUs (AMD EPYC, Intel Xeon).", "HSE06 band edges of a bulk crystal in our DFT code (2 atoms): 7 s on 16 vCPUs (AMD EPYC).", "HSE06 band edges of a bulk crystal in our DFT code (24 atoms): 33 s on 60 vCPUs (Intel Xeon).", "r²SCAN+rVV10 relaxation of a slab in our DFT code, 3 runs (60 to 156 atoms): 52 to 837 s each on 16 vCPUs (AMD EPYC, Intel Xeon).", "r²SCAN+rVV10 single point of a slab in our DFT code, 3 runs (60 to 156 atoms): 18 to 200 s each on 16 vCPUs (AMD EPYC)."]}